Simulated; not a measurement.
{"material": "amorphous La₃₆Si₃₆Mg₂₂Ti₆ oxynitride with 23% N", "family": "silicate, aluminate and oxynitride glasses", "design": {"Al": 0, "Mg": 22, "Sr": 0, "La": 36, "Y": 0, "Sc": 0, "Ta": 0, "Ti": 6, "nitrogen": 23}, "nominal_atomic_percent": {"La": 14.79, "Si": 14.79, "Mg": 9.04, "Ti": 2.46, "O": 45.38, "N": 13.55}, "method": "One small cell of this glass, which a learned potential quenched from the melt. r²SCAN in the DFT code relaxed the atoms without spin, in a cell whose volume the potential had set, and HSE06 was run on the result. A gap lies between a cell's highest filled and lowest empty levels at Γ, so tail and defect states count. The formation energy is from the elements' crystals and O₂ and N₂ molecules, with no correction. The quench is many orders of magnitude faster than any real melt's, and the glass has no hydrogen or pores, so a deposited film may be denser or lighter. This composition may crystallise, unmix or lose nitrogen when it is really melted.", "check_against_measurements": "None of these values has been checked against measurements.", "atoms_in_the_cell": {"La": 11, "Mg": 7, "N": 11, "O": 35, "Si": 12, "Ti": 2}, "shows_crystalline_order": false, "formation_energy_ev_per_atom": -2.763, "r2scan_gap_ev": 2.894, "hse06_gap_ev": 3.951, "relaxation": {"converged": true, "steps": 6, "energy_change_ev": -0.15, "largest_force_left_ev_per_angstrom": 0.054}, "structure_from_the_learned_potential": {"cubic_cell_side_angstrom": 10.258, "positions_angstrom": {"La": [[8.557, 8.486, 2.02], [8.866, 8.771, 8.281], [1.212, 5.845, 7.723], [3.405, 10.044, 4.161], [6.127, 3.157, 9.894], [6.698, 7.269, 4.915], [5.31, 9.396, 7.45], [9.134, 0.423, 5.004], [5.126, 3.22, 5.157], [2.822, 1.349, 8.912], [2.837, 3.167, 2.255]], "Mg": [[5.461, 5.426, 1.954], [5.113, 8.706, 0.461], [3.088, 5.812, 4.337], [8.661, 5.465, 9.569], [8.608, 3.713, 5.29], [9.933, 2.191, 8.153], [1.031, 6.218, 1.46]], "N": [[6.909, 1.224, 1.332], [1.018, 9.333, 5.157], [2.34, 6.719, 9.971], [1.475, 8.333, 7.912], [8.883, 5.194, 3.859], [6.78, 9.259, 9.717], [7.506, 10.14, 6.796], [0.376, 3.946, 5.483], [0.933, 1.815, 10.133], [7.886, 1.612, 9.058], [7.197, 4.076, 1.709]], "O": [[2.007, 0.915, 2.365], [9.695, 3.075, 1.658], [4.368, 1.708, 0.602], [2.75, 7.678, 4.003], [1.761, 2.925, 7.507], [1.473, 5.17, 3.246], [4.456, 4.746, 3.484], [4.17, 4.508, 0.422], [9.462, 0.58, 2.601], [2.901, 4.768, 6.009], [5.735, 1.923, 7.392], [2.776, 2.445, 4.922], [0.436, 7.835, 2.767], [1.377, 9.278, 0.297], [7.663, 2.423, 4.123], [6.887, 5.116, 8.89], [9.147, 6.064, 1.181], [9.783, 3.919, 9.256], [0.589, 6.641, 5.169], [4.844, 1.802, 3.18], [0.284, 0.416, 7.317], [3.672, 9.171, 9.383], [4.898, 9.712, 2.102], [2.948, 0.097, 6.788], [8.429, 2.444, 6.712], [4.477, 5.939, 8.416], [4.902, 6.846, 0.699], [9.124, 10.002, 0.236], [6.992, 6.586, 2.581], [5.095, 8.801, 5.254], [6.559, 7.357, 7.41], [8.192, 8.747, 4.202], [9.436, 6.606, 8.265], [1.467, 4.37, 0.719], [6.094, 5.094, 6.304]], "Si": [[3.898, 6.002, 10.003], [2.207, 8.367, 9.471], [1.457, 9.616, 6.792], [7.602, 0.389, 10.201], [5.271, 0.998, 1.817], [7.346, 1.436, 7.449], [1.922, 3.407, 5.938], [6.005, 5.864, 7.754], [1.145, 7.925, 4.237], [0.315, 3.342, 0.305], [0.246, 5.201, 4.35], [8.145, 5.377, 2.345]], "Ti": [[0.609, 0.504, 1.243], [8.079, 2.457, 2.352]]}}, "structure_relaxed_by_dft": {"cubic_cell_side_angstrom": 10.258, "positions_angstrom": {"La": [[8.539, 8.492, 2.028], [8.872, 8.804, 8.274], [1.209, 5.861, 7.748], [3.396, 10.027, 4.167], [6.125, 3.134, 9.868], [6.711, 7.285, 4.932], [5.281, 9.372, 7.462], [9.144, 0.457, 4.999], [5.124, 3.245, 5.152], [2.799, 1.301, 8.924], [2.813, 3.151, 2.25]], "Mg": [[5.48, 5.422, 1.926], [5.101, 8.717, 0.466], [3.087, 5.827, 4.33], [8.641, 5.462, 9.575], [8.628, 3.716, 5.294], [9.922, 2.201, 8.137], [1.031, 6.206, 1.472]], "N": [[6.906, 1.234, 1.343], [1.007, 9.308, 5.156], [2.339, 6.741, 10.003], [1.496, 8.329, 7.91], [8.918, 5.182, 3.84], [6.756, 9.264, 9.746], [7.491, 10.158, 6.766], [0.406, 3.904, 5.461], [0.913, 1.814, 10.137], [7.872, 1.588, 9.054], [7.209, 4.094, 1.674]], "O": [[1.966, 0.923, 2.395], [9.709, 3.057, 1.659], [4.364, 1.684, 0.601], [2.735, 7.679, 3.956], [1.803, 2.923, 7.511], [1.503, 5.144, 3.228], [4.465, 4.77, 3.473], [4.161, 4.517, 0.398], [9.445, 0.601, 2.613], [2.926, 4.769, 5.995], [5.726, 1.959, 7.41], [2.815, 2.43, 4.941], [0.429, 7.806, 2.771], [1.369, 9.318, 0.274], [7.685, 2.44, 4.104], [6.876, 5.121, 8.89], [9.156, 6.064, 1.173], [9.778, 3.926, 9.244], [0.651, 6.589, 5.172], [4.825, 1.792, 3.183], [0.299, 0.416, 7.32], [3.672, 9.167, 9.395], [4.896, 9.71, 2.108], [2.954, 0.086, 6.779], [8.406, 2.464, 6.715], [4.471, 5.999, 8.422], [4.911, 6.857, 0.708], [9.117, 10.016, 0.258], [7.002, 6.572, 2.608], [5.052, 8.754, 5.264], [6.589, 7.356, 7.409], [8.221, 8.747, 4.212], [9.444, 6.607, 8.282], [1.446, 4.377, 0.706], [6.048, 5.102, 6.324]], "Si": [[3.901, 6.023, 10.017], [2.212, 8.375, 9.472], [1.462, 9.608, 6.776], [7.594, 0.379, 10.21], [5.259, 0.993, 1.83], [7.332, 1.441, 7.441], [1.962, 3.414, 5.946], [6.003, 5.884, 7.765], [1.136, 7.9, 4.238], [0.297, 3.345, 0.294], [0.277, 5.164, 4.328], [8.159, 5.381, 2.339]], "Ti": [[0.593, 0.51, 1.255], [8.075, 2.443, 2.335]]}}, "run_times": ["a learned potential's quench at 7 K/ps in LAMMPS, 4 melts to a run, 4 runs (397 to 402 atoms): 3,661 to 4,724 s each on 4 vCPUs (AMD EPYC).", "a learned potential's quench of 6 small cells in LAMMPS (78 atoms): 261 s on 4 vCPUs (AMD EPYC).", "r²SCAN relaxation, 6 runs (78 atoms): 29 to 159 s each on 16 vCPUs (AMD EPYC, Intel Xeon).", "r²SCAN single point, 6 runs (78 atoms): 6 to 18 s each on 16 vCPUs (AMD EPYC, Intel Xeon).", "HSE06 single point, 6 runs (78 atoms): 14 to 42 s each on 16 vCPUs (AMD EPYC, Intel Xeon)."]}